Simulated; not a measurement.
{"film": "amorphous In–Zn oxide (In:Zn = 2:1)", "defect": "one added O", "series": "Added O atoms in amorphous In–Zn oxide (In:Zn = 2:1), from site to site", "method": "Plane-wave PAW DFT in our DFT code, at the one k-point (¼, ¼, ¼) and at the film's own fixed lattice. r²SCAN found the structures, with the middle of a smooth cutoff at 330 eV in the searches and then at 540 eV. HSE06, DD-PBE0 and HISS are single points at those structures, at 510 eV. DD-PBE0 has 1/ε∞ = 0.246 of exact exchange, by the film's calculated ε∞, and HISS is a double range-separated hybrid. An even number of electrons was relaxed without spin, and then tested for a lower magnetic state in r²SCAN, but in the hybrids only at a peroxide's saddles with a narrow gap. \"HSE06, relaxed\" is no single point, but has each structure converged again in HSE06. At each charge DFT relaxed starting structures about the site. Where a first round of those gave a form of the wanted sort, with an even number of electrons, a learned potential proposed more. The lowest form of that sort was taken, which needn't be the lowest in the cell. Where hops were searched, it then settled, step by step, into any lower minimum that it reaches with its charge kept, either over less than 0.2 eV or, if that minimum is no hop away, by a way no higher than its lowest hop. The film wasn't annealed about it. At −2 the added O is an oxide ion like the rest, and is taken to be the one that is left over when all O are matched to the perfect film's sites by the least movement. At 0 two O are bonded, as a peroxide. The first starts lay within about 3.5 Å of the chosen O, and were followed wherever they relaxed to. The charge −1, which has one hole within 4.2 Å of the added O, was searched from their forms. A single hole counts as trapped if two atoms have at least 0.45 of its spin in r²SCAN, by Hirshfeld's moments. r²SCAN tends to spread a hole, and to distort the film too little about it. It may find none where a hybrid would, and the hybrids' single points may bind one too weakly. That, or a missed form, would make the correlation energy U too low. So a hole was also relaxed in HSE06 directly, with the metals pushed back from one O near the defect, and the spin set there. It began from r²SCAN's lowest minimum, or from the form with no hole, and r²SCAN's starts may include its result. In \"HSE06, relaxed\", levels and comparisons between sites take the lower of the two forms, unless that hole went over 4.2 Å away. Where it's over 0.1 eV the lower, those comparisons leave out the other methods' values that involve this charge, as a film's means always do. They leave out those values in every method where HSE06's hole didn't stay at the defect, and r²SCAN's lies over 0.2 eV above one that spread or went elsewhere. A hop moves the defect by over 1.5 Å, or changes which anions are bonded to each other. It keeps its charge all the way, and in r²SCAN has a barrier back of at least 0.15 eV. Ways on which the charge leaves for a band weren't aimed at, and don't count. An oxide ion often moves by pushing on the next, so any O within 3 Å of it may make that move. But where the spare's own place moves no more than 1.5 Å, it's called a rearrangement, and isn't ranked among the ion's hops. A peroxide's paths were searched without spin, so a lower one on which its two holes part would be missed. A hop's barrier is r²SCAN's highest saddle over the start, with no zero-point energy or correction for images. Where it has several, those within 0.1 eV of that one were tested too, and some lower ones, as where its prefactor is large. So was every saddle at which a peroxide's bond is over 1.6 Å long, or shared with a third O, as the hybrids raise those. Its rate adds the waiting time over any of them that lengthens the wait by a quarter or more in some method. An untested one may still be the slowest. A rate is along that one way, and counts no time in any minimum but the start. A hop's end may fall further. A single hop may be undone, so these aren't the activation energies of diffusion. Climbing-image nudged elastic bands (NEBs) ran towards the likeliest neighbouring minima. A saddle was sought at each hump, and any that converged was relaxed down both sides, until saddles, or NEBs with no hump, joined the two ends, or a few rounds had run. The lowest hops found are given, with each sort of end in turn. Rates are from harmonic transition-state theory with quantum modes and no thermal expansion, times Skodje and Truhlar's tunnelling factor for a parabolic barrier. A prefactor is one saddle's rate divided by exp(−barrier/kT), so it includes the zero-point energy, which the barrier leaves out. Every method's rate has r²SCAN's prefactor, in which any other mode within 15 cm⁻¹ of zero counts as 15. The modes are the whole cell's, at the lower cutoff. Structures and charges are r²SCAN's. A way that was still unjoined after a few rounds of NEBs was dropped, unless those put it under every joined hop, in which case more were run. In, Ga and Zn count as bonded to O, F or N within 2.65, 2.35 and 2.5 Å, and to Cl within 0.35 more. Two anions are bonded within 2.1 Å, or 2.3 with Cl. A metal's count of O leaves out an added O₂. Its bond to O is broken or made if it passes that length by 0.15 Å on both sides.", "film's_making": "The film is modelled by 8 cubic, periodic and stoichiometric cells of 168 atoms, with no surface and no hydrogen of their own. A learned potential cooled each from a melt, at 30 K/ps from 1,900 to 700 K, at no pressure. Most compositions were cooled more slowly, but those like this one then tend to crystallise. r²SCAN relaxed the cells to zero pressure, though a cube keeps a shear stress of about 1 GPa, and aged them: it put a vacancy (neutral, and +2) or a proton at each O, or a hydride beside each metal atom, relaxed, undid that and relaxed again, and kept any form that was over 0.04 eV lower with no O–O or metal–metal bond. A wider search can still find lower ones. A sputtered or ALD film isn't made so, and its structure may differ.", "known_errors": "At 14 sites of seven such defects in two compositions, r²SCAN's search was repeated with about twice the starts and paths. Two, of F and Cl in an O's place, found lower starts and hadn't ended. Of the others' 14 lowest barriers, eight stayed within 0.05 eV, and six fell, by 3 to 23%, so a lower hop is often missed. Converged again in cells four times as large, in r²SCAN at the lower cutoff, 13 barriers moved by 0.06 eV (root mean square; 4% of their mean), and one of them by about 20%. Another, which moves 26 atoms, didn't converge there. At the same structures, 94 r²SCAN barriers, none of them O₂'s, differed in VASP by 0.05 eV (root mean square; 4% of their mean), and the oxide ion's by 9%. Against the RPA at the same structures, 131 barriers of F, Cl, N₂ and the oxide ion differed by 8% in r²SCAN, 4% in HSE06, 5% in DD-PBE0 and 14% in HISS (root mean squares, over their mean of 1.3 eV). But 31 of a peroxide were on average 5% under the RPA's in r²SCAN, and 28% over it in HSE06, 33% in DD-PBE0 and 55% in HISS. These defects' prefactors weren't tested, and nor was the harmonic approximation.", "lab_check": "We know of no measured barrier or rate that is surely this defect's, so these values are unchecked.", "cell": {"atoms": "In48 Zn24 O96", "side_Å": 13.01, "film's_density_g/cm³": 6.48}, "site": "cell 6, site 158, an O that was chosen at random, apart from its cell's others", "charges": [{"charge": "−2", "start": {"it_is": "an oxide ion", "its_anions": [{"atom": "O", "its_metals_(and_how_many_O_each_has)": "Zn at 1.97 Å (4 O), In at 2.15 Å (6 O), In at 2.25 Å (6 O), In at 2.26 Å (6 O)", "Bader_charge_e": -1.31}]}, "other_charges'_lowest_forms,_with_electrons_at_the_conduction_edge": {"0": {"away_Å": 7.9, "over_this_start,_with_that_move_but_no_barrier_eV": {"r²SCAN": 0.54, "HSE06": 0.68, "DD-PBE0": 1.26, "HISS": 1.47, "HSE06, relaxed": 0.76}}, "−1": {"away_Å": 0.0, "over_this_start,_with_that_move_but_no_barrier_eV": {"HSE06, relaxed": 1.01}}}, "search": "43 relaxations at neighbouring places, 35 NEBs and 32 saddles, some of which may be the same", "hops": [{"hop": "the spare oxide ion moves on", "the_spare's_place_moves,_whichever_O_takes_it,_by_Å": 4.3, "saddles_on_the_way": 4, "film's_change": {"furthest_move": "O by 1.66 Å", "move_over_0.5_Å": "4 O, 1 In and 1 Zn", "bonds_broken": "6 In–O and 1 Zn–O", "bonds_made": "3 In–O and 2 Zn–O"}, "saddle": {"its_unstable_mode_moves_most": "In", "moving_O's_metals": "In at 2.12 Å (5 O), In at 2.19 Å (6 O), In at 2.47 Å (6 O), In at 2.48 Å (6 O)", "atoms_within_3.5_Å_of_the_moving_O_xyz": "O 0.00 0.00 0.00; In 1.00 -1.17 -1.46; In -2.18 -0.02 0.23; In 0.25 2.38 -0.62; In 0.66 -1.71 1.68; O 0.21 -2.69 -0.13; O 1.71 2.12 0.84; Zn 2.77 0.74 0.07; O -1.88 2.24 -0.29; O -2.14 0.98 2.06; O 2.56 -0.81 1.68; O -2.63 -0.44 -1.74; O 0.12 -0.43 -3.25; O 3.00 -0.55 -1.31; O 2.02 2.03 -1.85; O -2.56 -1.85 1.37; Zn -1.66 0.59 -2.96", "imaginary_wavenumber_cm⁻¹": 64}, "end": {"it_is": "an oxide ion", "its_anions": [{"atom": "O", "its_metals_(and_how_many_O_each_has)": "Zn at 1.94 Å (4 O), In at 2.12 Å (5 O), In at 2.17 Å (6 O), In at 2.39 Å (6 O)", "Bader_charge_e": -1.26}]}, "end_over_the_start_eV": {"r²SCAN": 0.57, "HSE06": 0.46, "DD-PBE0": 0.46, "HISS": 0.34, "HSE06, relaxed": 0.44}, "barrier_eV": {"r²SCAN": 0.73, "HSE06": 0.63, "DD-PBE0": 0.63, "HISS": 0.51, "HSE06, relaxed": 0.6}, "barrier's_range_across_methods": {"eV": 0.22, "percent_of_their_mean": 36}, "repeats": [{"method": "Exact exchange with RPA correlation in our DFT code, on r²SCAN's orbitals, with a screening cutoff of 200 eV and at the same k-point and structures. The program warns of so coarse a mesh, but in one InGaZnO₄ cell a 2×2×2 one moved a level and two barriers of vacancies or H by under 0.01 eV (about 1% of a barrier).", "barrier_eV": 0.7}], "zero-point_change_eV": 0.02, "other_saddles_that_slow_it": [{"over_r²SCAN's_highest_eV": {"r²SCAN": -0.11, "HSE06": -0.1, "DD-PBE0": -0.09, "HISS": -0.06}, "imaginary_wavenumber_cm⁻¹": 77, "zero-point_change_eV": 0.0, "prefactor_THz": {"100 °C": 18.0, "250 °C": 20.0, "400 °C": 20.0}}, {"over_r²SCAN's_highest_eV": {"r²SCAN": -0.14, "HSE06": -0.16, "DD-PBE0": -0.16, "HISS": -0.18}, "imaginary_wavenumber_cm⁻¹": 61, "zero-point_change_eV": 0.03, "prefactor_THz": {"100 °C": 3.3, "250 °C": 4.0, "400 °C": 4.3}}], "rates": {"100 °C": {"prefactor_THz": 13.0, "log10_of_the_rate_per_second": {"r²SCAN": 3.3, "HSE06": 4.6, "DD-PBE0": 4.6, "HISS": 6.2, "HSE06, relaxed": 4.9}, "range_in_decades": 2.9}, "250 °C": {"prefactor_THz": 15.0, "log10_of_the_rate_per_second": {"r²SCAN": 6.1, "HSE06": 7.0, "DD-PBE0": 7.0, "HISS": 8.2, "HSE06, relaxed": 7.3}, "range_in_decades": 2.1}, "400 °C": {"prefactor_THz": 17.0, "log10_of_the_rate_per_second": {"r²SCAN": 7.6, "HSE06": 8.4, "DD-PBE0": 8.3, "HISS": 9.3, "HSE06, relaxed": 8.6}, "range_in_decades": 1.7}}, "notes": ["Its rates count the other saddles given too, while the barrier and the prefactor beside them are those of r²SCAN's highest alone. A height over it is from single points at both saddles, as the search left them, with spin tested only at a narrow gap. Relaxed HSE06 takes HSE06's."]}, {"hop": "the spare oxide ion moves on", "the_spare's_place_moves,_whichever_O_takes_it,_by_Å": 4.57, "saddles_on_the_way": 3, "film's_change": {"furthest_move": "O by 1.77 Å", "move_over_0.5_Å": "9 O, 3 Zn and 2 In", "bonds_broken": "7 In–O and 3 Zn–O", "bonds_made": "8 In–O and 5 Zn–O"}, "saddle": {"its_unstable_mode_moves_most": "O", "moving_O's_metals": "Zn at 1.83 Å (4 O), Zn at 1.88 Å (4 O), Zn at 1.95 Å (5 O)", "atoms_within_3.5_Å_of_the_moving_O_xyz": "O 0.00 0.00 0.00; Zn 1.14 0.47 1.35; Zn 0.07 1.15 -1.49; Zn -1.46 -1.28 0.21; O -1.14 -1.91 -1.70; Zn -1.58 1.20 2.07; O -2.72 0.14 0.99; O 2.79 -0.60 1.58; O 1.43 0.40 -2.91; O 2.33 2.18 0.83; O 0.83 -0.17 3.19; O -0.70 2.76 1.67; In 0.89 -1.79 -2.66; O -1.24 1.04 -2.93; O -0.96 -2.77 1.63; O 0.14 3.06 -1.52; O 2.27 -2.34 -1.19", "imaginary_wavenumber_cm⁻¹": 68}, "end": {"it_is": "an oxide ion", "its_anions": [{"atom": "O", "its_metals_(and_how_many_O_each_has)": "Zn at 1.93 Å (4 O), In at 2.03 Å (5 O), Zn at 2.18 Å (5 O), In at 2.31 Å (6 O)", "Bader_charge_e": -1.26}]}, "end_over_the_start_eV": {"r²SCAN": 0.58, "HSE06": 0.51, "DD-PBE0": 0.51, "HISS": 0.49, "HSE06, relaxed": 0.46}, "barrier_eV": {"r²SCAN": 0.79, "HSE06": 0.69, "DD-PBE0": 0.7, "HISS": 0.64, "HSE06, relaxed": 0.66}, "barrier's_range_across_methods": {"eV": 0.16, "percent_of_their_mean": 22}, "zero-point_change_eV": 0.03, "other_saddles_that_slow_it": [{"over_r²SCAN's_highest_eV": {"r²SCAN": -0.03, "HSE06": -0.01, "DD-PBE0": -0.01, "HISS": 0.03}, "imaginary_wavenumber_cm⁻¹": 56, "zero-point_change_eV": 0.02, "prefactor_THz": {"100 °C": 1.3, "250 °C": 1.5, "400 °C": 1.5}}], "rates": {"100 °C": {"prefactor_THz": 3.5, "log10_of_the_rate_per_second": {"r²SCAN": 1.5, "HSE06": 2.8, "DD-PBE0": 2.7, "HISS": 3.0, "HSE06, relaxed": 3.1}, "range_in_decades": 1.6}, "250 °C": {"prefactor_THz": 4.3, "log10_of_the_rate_per_second": {"r²SCAN": 4.6, "HSE06": 5.5, "DD-PBE0": 5.4, "HISS": 5.7, "HSE06, relaxed": 5.7}, "range_in_decades": 1.1}, "400 °C": {"prefactor_THz": 4.7, "log10_of_the_rate_per_second": {"r²SCAN": 6.3, "HSE06": 7.0, "DD-PBE0": 6.9, "HISS": 7.1, "HSE06, relaxed": 7.2}, "range_in_decades": 0.9}}, "notes": ["Its rates count the other saddle given too, while the barrier and the prefactor beside them are those of r²SCAN's highest alone. A height over it is from single points at both saddles, as the search left them, with spin tested only at a narrow gap. Relaxed HSE06 takes HSE06's.", "Much of the cell rearranges on the way, so its barrier and prefactor may depend strongly on the cell's size."]}], "barriers_of_the_other_hops_that_were_found,_in_r²SCAN_at_the_lower_cutoff_eV": [0.99, 1.32], "notes": ["While its hops were searched, it settled 0.09 eV under the first search's lowest form, in r²SCAN, and they start from there.", "In r²SCAN, another charge's lowest form lies under the top of every hop that was found, so it may sooner change its charge. Doing so in place may take more."]}, {"charge": "0", "start": {"it_is": "a peroxide ion", "bonds": ["O–O at 1.448 Å"], "its_anions": [{"atom": "O", "its_metals_(and_how_many_O_each_has)": "In at 2.22 Å (6 O), In at 2.23 Å (6 O), In at 2.39 Å (6 O)", "Bader_charge_e": -0.72}, {"atom": "O", "its_metals_(and_how_many_O_each_has)": "Zn at 2.00 Å (4 O), In at 2.14 Å (6 O)", "Bader_charge_e": -0.66}]}, "other_charges'_lowest_forms,_with_electrons_at_the_conduction_edge": {"−1": {"away_Å": 7.9, "over_this_start,_with_that_move_but_no_barrier_eV": {"HSE06, relaxed": 0.25}}, "−2": {"away_Å": 7.9, "over_this_start,_with_that_move_but_no_barrier_eV": {"r²SCAN": -0.54, "HSE06": -0.68, "DD-PBE0": -1.26, "HISS": -1.47, "HSE06, relaxed": -0.76}}}, "search": "36 relaxations at neighbouring places, 18 NEBs and 24 saddles, some of which may be the same", "hops": [{"hop": "the O–O bond passes to another pair of O", "saddles_on_the_way": 2, "film's_change": {"furthest_move": "O by 2.16 Å", "move_over_0.5_Å": "2 O", "bonds_broken": "3 In–O and 1 Zn–O", "bonds_made": "1 Zn–O"}, "saddle": {"its_unstable_mode_moves_most": "O", "bonds": ["O–O at 1.946 Å", "O–O at 1.916 Å"], "its_anions": [{"atom": "O", "its_metals_(and_how_many_O_each_has)": "In at 2.14 Å (5 O), In at 2.35 Å (6 O), In at 2.45 Å (7 O)", "Bader_charge_e": -0.68}, {"atom": "O", "its_metals_(and_how_many_O_each_has)": "Zn at 1.90 Å (4 O), In at 2.27 Å (6 O), In at 2.30 Å (6 O)", "Bader_charge_e": -1.03}, {"atom": "O", "its_metals_(and_how_many_O_each_has)": "Zn at 2.06 Å (4 O), In at 2.18 Å (6 O), In at 2.24 Å (7 O)", "Bader_charge_e": -1.02}], "moving_O's_metals": "In at 2.14 Å (5 O), In at 2.35 Å (6 O), In at 2.45 Å (7 O)", "atoms_within_3.5_Å_of_the_moving_O_xyz": "O 0.00 0.00 0.00; O -1.04 1.26 1.00; O 1.50 -1.14 -0.49; In -1.09 -1.79 0.40; In -1.16 0.72 -1.92; In 0.91 2.23 0.46; O 0.40 2.16 -1.59; O 1.96 1.00 1.80; O 0.20 -1.87 2.15; O -2.16 -1.35 -1.39; Zn 1.62 -0.97 -2.37; Zn 1.39 -0.55 2.87; O -0.09 -0.55 -3.21; Zn -2.44 0.34 2.20; In 3.28 -0.05 0.40", "imaginary_wavenumber_cm⁻¹": 332}, "end": {"it_is": "a peroxide ion", "bonds": ["O–O at 1.492 Å"], "its_anions": [{"atom": "O", "its_metals_(and_how_many_O_each_has)": "In at 2.14 Å (5 O), In at 2.52 Å (6 O), In at 2.63 Å (6 O)", "Bader_charge_e": -0.69}, {"atom": "O", "its_metals_(and_how_many_O_each_has)": "Zn at 1.95 Å (4 O), In at 2.33 Å (6 O), In at 2.41 Å (6 O)", "Bader_charge_e": -0.74}]}, "end_over_the_start_eV": {"r²SCAN": 0.42, "HSE06": 0.44, "DD-PBE0": 0.44, "HISS": 0.48, "HSE06, relaxed": 0.42}, "barrier_eV": {"r²SCAN": 1.02, "HSE06": 1.47, "DD-PBE0": 1.48, "HISS": 1.86, "HSE06, relaxed": 1.47}, "barrier's_range_across_methods": {"eV": 0.84, "percent_of_their_mean": 58}, "repeats": [{"method": "Exact exchange with RPA correlation in our DFT code, on r²SCAN's orbitals, with a screening cutoff of 200 eV and at the same k-point and structures. The program warns of so coarse a mesh, but in one InGaZnO₄ cell a 2×2×2 one moved a level and two barriers of vacancies or H by under 0.01 eV (about 1% of a barrier).", "barrier_eV": 1.05}], "zero-point_change_eV": -0.05, "rates": {"100 °C": {"prefactor_THz": 29.0, "log10_of_the_rate_per_second": {"r²SCAN": -0.3, "HSE06": -6.5, "DD-PBE0": -6.6, "HISS": -11.7, "HSE06, relaxed": -6.3}, "range_in_decades": 11.4}, "250 °C": {"prefactor_THz": 23.0, "log10_of_the_rate_per_second": {"r²SCAN": 3.5, "HSE06": -0.9, "DD-PBE0": -0.9, "HISS": -4.6, "HSE06, relaxed": -0.8}, "range_in_decades": 8.1}, "400 °C": {"prefactor_THz": 21.0, "log10_of_the_rate_per_second": {"r²SCAN": 5.7, "HSE06": 2.3, "DD-PBE0": 2.2, "HISS": -0.6, "HSE06, relaxed": 2.3}, "range_in_decades": 6.3}}}], "barriers_of_the_other_hops_that_were_found,_in_r²SCAN_at_the_lower_cutoff_eV": [1.47, 1.54, 1.79, 1.81, 2.23], "notes": ["In r²SCAN, HSE06, DD-PBE0, HISS and relaxed HSE06, another charge's lowest form lies under the top of every hop that was found, so it may sooner change its charge in a film that has free electrons. Doing so in place may take more."]}], "note_on_the_runs": "A run of rough relaxations has up to four, with the time of all and the steps of the longest.", "run_times": ["rough r²SCAN relaxations of a search, in our DFT code, 21 runs (169 atoms): 339 to 1,766 s each on 4 vCPUs (AMD EPYC, Intel Xeon).", "rough r²SCAN bands, with their saddles and descents, in our DFT code, 53 runs (169 atoms): 177 to 4,654 s each on 4 vCPUs (AMD EPYC, AMD EPYC 9755, Intel Xeon).", "r²SCAN saddle search and single point, in our DFT code, 3 runs (169 atoms): 197 to 460 s each on 8 vCPUs (AMD EPYC, Intel Xeon).", "single points in HSE06, DD-PBE0, HISS, with the search for lower states, in our DFT code, 5 runs (169 atoms): 38 to 40 s each on one H100.", "HSE06 saddle search and single point, in our DFT code, 3 runs (169 atoms): 29 to 35 s each on one H100.", "r²SCAN relaxation and single point, in our DFT code, 3 runs (169 atoms): 204 to 604 s each on 8 vCPUs (AMD EPYC, Intel Xeon).", "single points in HSE06, DD-PBE0, HISS, with the search for lower states, in our DFT code (169 atoms): 1,298 s on 16 vCPUs (Intel Xeon 6975P-C).", "HSE06 relaxation and single point, in our DFT code (169 atoms): 624 s on 16 vCPUs (Intel Xeon 6975P-C).", "the whole cell's rough r²SCAN force constants, by finite differences, in our DFT code, 8 runs (169 atoms): 177 to 211 s each on one H100.", "HSE06 relaxation and single point, in our DFT code, 2 runs (169 atoms): 21 to 42 s each on one H100.", "single point with r²SCAN, then the RPA, in our DFT code, 4 runs (169 atoms): 96 to 100 s each on one H100.", "single points in r²SCAN, HSE06, DD-PBE0, HISS, with the search for lower states, in our DFT code, 5 runs (169 atoms): 38 to 60 s each on one H100."]}